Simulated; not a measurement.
{"formula": "Cm2(CN2)NCl", "space_group": "Cmmm", "property": "effective masses", "method": {"name": "r²SCAN without spin–orbit coupling or phonons, as the bare bands' conductivity masses, averaged over each edge's carriers at 300 K", "program": "The DFT code and BoltzTraP2 26.3.1", "known_error": "We have no test on magnets or on f bands, whose masses depend strongly on the functional."}, "notes": ["A carrier's mass is the harmonic mean over directions.", "The distance to the next band is the least at one k-point, among the states within 0.1 eV of the edge.", "The masses are averaged over magnetic domains.", "The moments are held in their order, which a real crystal may have lost at 300 K. Another order, even of nearly the same energy, can halve or double a heavy mass.", "In reality an actinide's 5f bands are much changed by spin–orbit coupling and by correlation, which are left out, so the figures for any edge that is made of them are only a rough guide.", "The remaining notes are on the crystal's structure and ground state.", "Nearly all the compounds of Cm from which the hull is built are copies of like elements' compounds, so a missing competing phase is likelier than usual.", "The gap in r²SCAN is typically 20 to 30% too narrow, by our tests.", "With spin–orbit coupling a gap in r²SCAN is usually too narrow, so it needn't be nearer the real one than the gap without.", "r²SCAN can choose the wrong magnetic order, or give one to a crystal that really has none."], "values": {"electron_mass_mₑ": 1.2, "electron_masses_by_direction_mₑ": {"along c": 0.91, "along a": 1.1, "along b": 1.7}, "electron_density_of_states_mass_mₑ": 1.1, "effective_density_of_conduction_states_at_300_K_per_cm3": 2.9e+19, "distance_to_the_next_conduction_band_of_its_spin_eV": 0.38, "hole_mass_mₑ": 1.9, "hole_masses_by_direction_mₑ": {"along c": 0.77, "along b": 6.0, "along a": 12}, "hole_density_of_states_mass_mₑ": 3.1, "effective_density_of_valence_states_at_300_K_per_cm3": 1.4e+20, "distance_to_the_next_valence_band_of_its_spin_eV": 0.35}, "structure": {"cell": {"a": 9.31, "b": 13.173, "c": 3.795}, "sites": [["Cm", "4g", 0.2116, 0, 0], ["Cm", "4j", 0, 0.3647, 0.5], ["C", "4e", 0.25, 0.25, 0], ["N", "4h", 0.3449, 0, 0.5], ["N", "8p", 0.1719, 0.3248, 0], ["Cl", "4j", 0, 0.1235, 0.5]], "relaxed_in": "r²SCAN", "starting_structure": "a guess, made by putting other elements into another crystal's structure, with its cell estimated from like compounds, by learned potentials and a fit to DFT's volumes"}, "ground_state": {"method": "r²SCAN", "program": "dft", "energy_above_hull_meV_per_atom": 0, "magnetic_order": "antiferromagnetic"}, "notes_on_the_results": {"notes": ["The magnetic cell is twice as large as the crystal's primitive cell. That folds the bands, so the next band can be the same one, brought from another wavevector."]}, "run_times": {"this_property": ["r²SCAN single point with band energies, 5 runs (28 atoms, 96 k-points, spin-polarised): from 79 s (bands at 37 k-points) to 20 min (bands at 320 k-points) on 16 vCPUs, summing to 50 min.", "BoltzTraP2, band interpolation and Boltzmann transport (28 atoms, 8 bands, 501 irreducible k-points): 4 s on 4 vCPUs (AMD EPYC).", "Together these used 13 vCPU-hours."]}}